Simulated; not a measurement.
{"property": "local vibrational modes of a defect", "host": "4H-SiC", "formula": "SiC", "defect": "vanadium (V, which isn't a vacancy) on a site of Si paired with an interstitial F", "symbol": "V_Si–F_i", "charge": "+2", "space_group_of_the_host": "P6_3mc", "series": ["Local modes of an interstitial F paired with another defect, in 4H-SiC", "Local modes of V_Si–F_i in 4H-SiC, by charge", "Local modes of V_Si–F_i(+2) across hosts"], "method": "Every value is calculated by DFT, and not measured, in the plane-wave PAW program VASP 6.6.1, and is in the meta-GGA r²SCAN unless it's under another method's name. The cell has 96 sites, on the lattice of r²SCAN in our DFT code, with one mean-value k-point, a cutoff of 500 eV and the PAW files C_GW_new, F_GW_new, Si and V_sv_GW. Its charge has a uniform background, and its forces no correction for that. Each run began with a rough one in PBEsol, from neutral atoms, whose mismatch in charge can set off a BRMIX warning there. The form and spin that it starts from were the lowest at this charge in HSE06, in a search of many sites, shapes and spins in our DFT code, on an earlier build, in which this charge is stable for some Fermi levels. That leaves out states whose carrier spreads into the host's bands. Such a search misses a lower form in about 4% of cases. r²SCAN relaxed that start, and moved the light atom (F#1) by ±0.02 Å along three axes. The other force constants began as the perfect supercell's in r²SCAN, with guessed springs for new bonds. Those that a local mode needs were then calculated, by further moves along it, until at least 95% of it lay along calculated moves. That analysis is by our own code. To compare methods, the screened hybrid HSE06 and the GGAs PBEsol and RPBE were each set to relax the defect in that cell, and to move one light atom there along its stiffest axis. All keep that one lattice. Each method's own would change its values. There is no dispersion term, spin–orbit coupling, temperature or zero-point expansion of the lattice.", "lab_check": "For modes of heavier atoms, r²SCAN passed a check against 45 measured lines in semiconductors, with none in an oxide. It found no mode for one. Its harmonic values of the rest were 2.0% off on average and 9% at worst, and its changes between defects in one host were 8% off, with the right sign in 269 of the 270 that were over 3%. HSE06 was about 2% off, and PBEsol and RPBE 3 to 4% too low. Over both H and heavier atoms, 45 isotope shifts were 4.6% off. Most of the measured lines were read in abstracts, reviews and tables, and no mode in a gap of the host's bands was among them.", "known_error": "In 95 defects in oxides, nitrides and other crystals with wide gaps, a cell of about twice this size changed local modes by 0.5% on average and 2.6% at most, but for one that relaxed otherwise. A 2×2×2 k-mesh changed those of about 120 defects by 0.2% on average and 3% at most. Harder PAW files at 950 eV changed 115 defects' modes by 0.5% on average and 7% at most. Moving every atom changed three defects' by at most 0.2%. A mode near a band's edge can count as local in one cell and not in another, and one can be missed if it's weakly localised, above all in a gap, or if it lies mostly on a displaced neighbour. Under 1,000 cm⁻¹ HSE06's values, which come from its forces, are now and then rough. ", "definitions": "A local mode here lies outside the perfect crystal's phonon bands (over 1% above their top, or in a gap and 2.5% clear of them), and has at least 30% of its kinetic energy on the light atoms and their neighbours. The defect's other atoms may have modes of their own, which are given apart, and only where they were calculated and lie over 2% above the bands. The point group is that of the atoms within about 3 Å of the defect, to 0.05 Å. Modes that it makes degenerate are given as one, at their mean, since the cell's shape and its k-points can split them, and can lower the point group too. Wavenumbers are harmonic unless they're called anharmonic, and are for each element's commonest isotope. Whether a mode shows in infrared absorption or Raman scattering isn't calculated. A light atom's force constants and own wavenumbers are with every other atom held, along its three principal axes, and aren't lines of a spectrum. Its quartiles are those of the wavenumbers among which its kinetic energy along that axis is shared once all atoms move. Inside the host's bands these are rough, since they rest mostly on the perfect crystal's force constants, and are no sharp lines. A small v is a vacancy.", "structure_in_r²SCAN": {"shape": "One F lies 0.89 Å from a 4-fold site of Si, with 1 C at 1.46 Å and 1 V at 1.87 Å. One V lies between the sites, with 1 F at 1.87 Å, 4 C at 1.91 to 2.06 Å and 3 Si at 2.51 to 2.52 Å. Those two atoms are 1.87 Å apart.", "point_group": "Cs", "atoms_Å": {"F#1": "0.000 0.000 0.000", "C#2": "-0.017 0.248 1.434", "V#3": "-0.015 0.230 -1.860"}, "largest_force_left_eV/Å": 0.005}, "electrons_in_r²SCAN": {"net_spin_μB": 0, "least_gap_within_one_spin_at_the_k_point_eV": 1.62, "energies_of_other_net_spins_above_it_unrelaxed_eV": {"2 μB": 1.6}}, "top_of_the_host's_phonon_bands_in_r²SCAN": "956 cm⁻¹, from the force constants of a perfect cell of 160 sites. Those lack the long-range field of the longest longitudinal optical waves, which may lie higher, or in a gap. Without that field a gap among the optical bands can also close, and a mode in it then isn't listed.", "local_modes": "In r²SCAN none was found about F#1, whose motion is shared among the host's own modes, or only weakly localised.", "light_atoms_in_r²SCAN": [{"atom": "F#1", "neighbours_Å": {"C#2": 1.455, "V#3": 1.874}, "angle_between_them_°": 163, "principal_axes": [{"axis": "0.00 0.06 1.00", "force_constant_eV/Å²": 40.2, "own_wavenumber_cm⁻¹": 758, "quartiles_cm⁻¹": [570, 830, 920]}, {"axis": "-0.11 0.99 -0.06", "force_constant_eV/Å²": 2.64, "own_wavenumber_cm⁻¹": 194, "quartiles_cm⁻¹": [120, 120, 120]}, {"axis": "0.99 0.11 0.00", "force_constant_eV/Å²": 1.88, "own_wavenumber_cm⁻¹": 164, "quartiles_cm⁻¹": [100, 100, 100]}]}], "own_wavenumber_of_F#1_along_its_stiffest_axis": {"by_method_cm⁻¹": {"r²SCAN": 758, "HSE06": 782, "PBEsol": 736, "RPBE": 728}, "methods'_range_as_%_of_their_mean": 7.2}, "bonds_by_method_Å": {"F#1–C#2": {"r²SCAN": 1.455, "HSE06": 1.435, "PBEsol": 1.453, "RPBE": 1.467}}, "host_crystal": {"primitive_cell_Å": ["3.0779 0.0000 0.0000", "-1.5390 2.6655 0.0000", "0.0000 0.0000 10.0772"], "supercell_matrices": {"96 sites": [[4, 2, 0], [-2, 2, 0], [1, 2, 1]]}}, "run_times": ["r²SCAN relaxation, force constants and local modes, in VASP, in the small cell (97 atoms): 1,470 s on 16 vCPUs (AMD EPYC).", "HSE06 relaxation and displacements, in VASP, in the small cell (97 atoms): 1,486 s on 32 vCPUs (AMD EPYC).", "PBEsol relaxation and displacements, in VASP, in the small cell (97 atoms): 306 s on 16 vCPUs (AMD EPYC).", "RPBE relaxation and displacements, in VASP, in the small cell (97 atoms): 385 s on 16 vCPUs (AMD EPYC).", "r²SCAN single point at another spin, in VASP, in the small cell (97 atoms): 194 s on 16 vCPUs (AMD EPYC)."]}